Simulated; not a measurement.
{"reaction": "MoO2Br2 + HOSiH2OSiH2OH → MoO2(OSiH2OSiH2OH)Br + HBr", "site": "HOSiH2OSiH2OH stands for a pair of neighbouring silanols. The surface is silica.", "what": "Exchange. It breaks Mo–Br and H–O, and makes Mo–O and H–Br.", "about": "In area-selective deposition, unwanted growth often starts at a few sites or flaws of the surface that should stay bare. This is one first reaction at such a site, of a precursor, a fragment of one, an inhibitor, a co-reactant or a by-product. The second reactant is a small molecule that stands for one site of a surface, and its other groups only cap the bonds that would go on into the solid. It's free in the gas, so it lacks the solid's stiffness, crowding and neighbouring sites, and a cap that bends round and binds can set a value or a trend. Each molecule is taken as a monomer, though some dimerise, as many of Al's do. The entropies and rates are those of two free molecules, so they don't give a chance of sticking to a surface. The reaction was listed by rule, so the same pair may react faster in another way, and its molecules may never have been made. A complex may be held by a cap, and needn't be the lowest. Formulas show which atoms were joined at the start, and no multiple bonds.", "method": {"program": "PySCF 2.15.1, in Gaussian basis sets with density fitting. Elements beyond Kr have scalar-relativistic core potentials, and lighter ones no relativity.", "search": "The learned potential OrbMol-v2 searched each molecule's shapes, conformers and spins. It sought the path from random guesses with the bonds half made, and by drawing the free molecules together, and followed each saddle down on both sides. Isomers of one complex are taken to interconvert freely.", "structures": "The lowest few forms of each molecule and the lowest path's saddles were relaxed in ωB97X-D3(BJ), in def2-TZVP with def2-SVP on C and H. So were that path's intermediates, and the reactants' complex and the deepest one where the potential binds them by over 34 kJ/mol, in one whole spin. That functional also gave the harmonic vibrations (by finite differences), the dipoles, the Mayer bond orders and the Hirshfeld charges, whose free atoms are spherical, spin-restricted Hartree–Fock ones.", "energies": "Single points on those structures in def2-TZVPD, with no counterpoise correction. ωB97M-V is the main method, and each molecule has the spin that is lowest in it. Open shells are unrestricted, and so is a singlet saddle, pair's complex or molecule with a partly filled d shell, where ωB97X-D3(BJ) finds that lower. Those states were tested for stability only in that functional, from which the others start. The d⁰ molecules of Cr, Ru and Os were tested too, unless a doubt says otherwise, but are taken as open shells only where all four functionals prefer that by 8 kJ/mol or more, since exact exchange favours it. Other singlet molecules are restricted and untested. r²SCAN has no exact exchange, and usually puts barriers too low. Spin–orbit coupling is left out, but for the levels of free O, OH and halogen atoms, which are from separate first-order PBE0 runs in our DFT code.", "CCSD(T)": "On restricted Hartree–Fock orbitals with a frozen core, in def2-TZVPP, plus MP2's change on going to def2-QZVPP. It isn't extrapolated to a complete basis. Transition metals' outer s and p shells, and the d shells of Ga to Br and In to I, are correlated in these valence bases with no counterpoise correction, which overbinds their saddles and complexes (by up to 26 kJ/mol, or 39%, in a few tests in MP2).", "thermal_terms": "Ideal gases at 1 bar, of rigid rotors with unscaled harmonic vibrations, each in one conformer. The entropy of modes under about 100 cm⁻¹ is damped by Grimme's formula. All the methods share these terms.", "rates": "Transition-state theory from the free reactants over each saddle, with Eckart's tunnelling. That is in series with their meeting, as hard spheres 5 Å across, and with the products' parting, by detailed balance with such a meeting (or for a single product, with its falling apart at kT/h). They're forward rates, in the limit of high pressure, with any complex in a steady state. An error of 10 kJ/mol changes one eightfold at 300 °C. The shared entropies' error can be tenfold too, and isn't in the spread."}, "known_errors": ["Against measurements on small molecules, ωB97M-V missed three of our five marks. Its reaction enthalpies are off by 7 kJ/mol on average (8%) in 27 cases with no transition metal, which passed, and by 20 (24%) in 14 with one, which missed. Its 16 rates of abstraction are off threefold on average, which passed. Its 12 other rates are off twentyfold, and their changes between like cases by 106%, which missed. The worst are its only two of transition metals: Ti(NMe2)4 with NH3 is ten million times too slow, for no known reason, and Fe(CO)4 with H2, which changes spin, 20,000 times too fast. Its 20 activation energies are off by 7 kJ/mol (42%), which missed. In that order CCSD(T), which lacks that Ti case, is off by 6%, 16%, elevenfold, eightfold and 21%. Four more cases have no calculated rate. Nearly all the rates are of silanes and germanes, and none is of Mo, W, Ru, Rh or Ir, nor of an exchange between centres, a silylation, an addition to an oxo or a transfer of O.", "In 47 random cases with a rate, most of them small, a separate search from other random starts gave one over ten times higher in 1 (2%), by 300,000 times, and over ten times lower in 2.", "DFT refines only the potential's lowest saddle for a stage, unless that fails. ", "No site's model was checked against a measurement on a surface. So a small difference between two sites may be chance."], "molecules": {"MoO2Br2": {"spin": "singlet", "reacting_bonds": ["Mo–Br 2.38 Å, order 1.03"], "charges_e": ["Mo +0.83"], "dipole_D": 1.25, "symmetry_number": 2}, "HOSiH2OSiH2OH": {"spin": "singlet", "reacting_bonds": ["H–O 0.97 Å, order 0.93"], "dipole_D": 2.44, "symmetry_number": 1}, "MoO2(OSiH2OSiH2OH)Br": {"spin": "singlet", "reacting_bonds": ["Mo–O 1.87 Å, order 0.84"], "charges_e": ["Mo +0.92"], "dipole_D": 3.94, "symmetry_number": 1}, "HBr": {"spin": "singlet", "reacting_bonds": ["H–Br 1.42 Å, order 0.99"], "dipole_D": 0.95, "symmetry_number": 1}}, "reaction_enthalpy_at_298_K_kJ_mol": {"ωB97M-V": -14.0, "PW6B95-D3(BJ)": -8.8, "PBE0-D3(BJ)": -3.0, "r²SCAN-D4": -7.8, "CCSD(T)": -9.0, "range": "11.0 kJ/mol, 129% of their mean size", "signs": "agree"}, "of_which_zero_point_kJ_mol": -9.0, "reaction_entropy_at_298_K_J_mol_K": -49.1, "ωB97M-V_reaction_free_energy_at_1_bar_kJ_mol": {"100 °C": 4.5, "200 °C": 9.5, "300 °C": 14.4, "400 °C": 19.2}, "paths": [{"whole_spin": "singlet", "tries": 272, "path": "The lowest found. A lower one may exist.", "stages": [{"saddle_between": "the reactants' complex and the products' complex, by descents on the potential, whose saddle is like this one", "imaginary_mode_cm-1": "611i", "enthalpy_over_the_free_reactants_at_298_K_kJ_mol": {"ωB97M-V": -1.2, "PW6B95-D3(BJ)": 2.4, "PBE0-D3(BJ)": 1.6, "r²SCAN-D4": -3.8, "range": "6.2 kJ/mol, of values near zero", "signs": "differ"}, "of_which_zero_point_kJ_mol": -8.0, "entropy_at_298_K_J_mol_K": -212.1, "parting": ["Mo–Br 2.90 Å, order 0.48", "H–O 1.38 Å, order 0.22"], "forming": ["Mo–O 2.01 Å, order 0.60", "H–Br 1.57 Å, order 0.68"], "other_bonds_between_the_two": ["Mo–O 2.42 Å, order 0.25"], "charge_on_the_first_reactants_atoms_e": -0.05, "structure_Å": "Mo 0.00 0.00 0.00; Br -0.30 1.81 2.25; Br 2.22 -0.50 0.93; O 0.13 -0.49 -1.58; O -0.88 -1.19 0.74; O 1.28 1.94 -0.67; H 2.15 1.86 -0.27; Si 1.13 2.52 -2.24; H 1.77 1.59 -3.19; H 1.75 3.86 -2.29; O -0.47 2.62 -2.48; Si -1.82 2.05 -1.76; H -2.74 3.18 -1.50; H -2.43 1.01 -2.60; O -1.41 1.40 -0.30; H -1.16 1.94 0.95"}], "lowest_complexes_found": [{"what": "the reactants' complex", "enthalpy_over_the_free_reactants_at_298_K_kJ_mol": {"ωB97M-V": -73.1, "PW6B95-D3(BJ)": -69.5, "PBE0-D3(BJ)": -61.4, "r²SCAN-D4": -57.3, "range": "15.8 kJ/mol, 24% of their mean size", "signs": "agree"}, "entropy_at_298_K_J_mol_K": -213.5, "parting": ["Mo–Br 2.52 Å, order 0.87", "H–O 0.97 Å, order 0.90"], "forming": ["Mo–O 2.40 Å, order 0.22", "H–Br 2.59 Å, order 0.03"], "other_bonds_between_the_two": ["Mo–O 2.40 Å, order 0.22"], "charge_on_the_first_reactants_atoms_e": -0.14}]}], "rates": {"°C": [100, 200, 300, 400], "log10_rate_constant_cm3_per_molecule_and_s": {"ωB97M-V": [-17.3, -17.2, -17.1, -17.0], "PW6B95-D3(BJ)": [-17.8, -17.6, -17.4, -17.2], "PBE0-D3(BJ)": [-17.6, -17.4, -17.3, -17.1], "r²SCAN-D4": [-17.0, -16.9, -16.9, -16.8], "range": [0.8, 0.7, 0.5, 0.4]}, "ωB97M-V_log10_chance_per_collision": [-7.7, -7.7, -7.6, -7.5], "ωB97M-V_limited_at_300_°C_by": "a saddle", "ωB97M-V_tunnelling_factor_at_the_highest_saddle": [1.1, 1.1, 1.0, 1.0]}, "doubts": ["Some of these results are doubtful; see the notes after them."], "notes_on_the_results": {"doubts": ["In the product the new group has bent back and binds the metal again (Mo–O 2.56 Å, order 0.18), which lowers its enthalpy and entropy. A surface may not allow that, unless it's by a neighbouring group of the site itself.", "The proton passes straight from the first OH. ", "The highest saddle is also held by another of the model's groups (Mo–O 2.42 Å, order 0.25). Unless that is a neighbouring group of the site itself, a surface may not offer it, so the saddle may lie too low."]}, "run_times": ["search over shapes, conformers and spins, with the learned potential OrbMol-v2, 4 runs (2 to 14 atoms): 14 to 58 s each on 4 vCPUs (AMD EPYC, Intel Xeon).", "ωB97X-D3(BJ) relaxations and vibrations, and single points in four functionals, in PySCF, 2 runs (5 to 11 atoms): 267 to 280 s each on 8 vCPUs (AMD EPYC).", "ωB97X-D3(BJ) relaxations and vibrations, and single points in four functionals, in PySCF (14 atoms): 2,847 s on 16 vCPUs (AMD EPYC).", "ωB97X-D3(BJ) relaxations and vibrations, and single points in four functionals, in PySCF (2 atoms): 10 s on 4 vCPUs (AMD EPYC).", "search for a reaction's path, with the learned potential OrbMol-v2, 2 runs (16 atoms): 524 to 569 s each on 16 vCPUs (AMD EPYC).", "ωB97X-D3(BJ) saddle search and vibrations, and single points in four functionals, in PySCF (16 atoms): 2,116 s on 16 vCPUs (AMD EPYC).", "ωB97X-D3(BJ) relaxation of a complex, its vibrations, and single points in four functionals, in PySCF (16 atoms): 2,102 s on 16 vCPUs (AMD EPYC).", "CCSD(T) in a triple-zeta basis, and MP2 in that and a quadruple-zeta one, in PySCF, 2 runs (5 to 11 atoms): 599 to 796 s each on 8 vCPUs (AMD EPYC).", "CCSD(T) in a triple-zeta basis, and MP2 in that and a quadruple-zeta one, in PySCF (14 atoms): 4,869 s on 32 vCPUs (AMD EPYC).", "CCSD(T) in a triple-zeta basis, and MP2 in that and a quadruple-zeta one, in PySCF (2 atoms): 6 s on 4 vCPUs (AMD EPYC)."]}